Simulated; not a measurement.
{"material": "amorphous Si₆₁Al₃₀Ti₉ oxynitride with 7% N", "family": "silicate, aluminate and oxynitride glasses", "design": {"Al": 30, "Mg": 0, "Sr": 0, "La": 0, "Y": 0, "Sc": 0, "Ta": 0, "Ti": 9, "nitrogen": 7}, "nominal_atomic_percent": {"Si": 21.88, "Al": 10.76, "Ti": 3.23, "O": 59.64, "N": 4.49}, "method": "One small cell of this glass, which a learned potential quenched from the melt. r²SCAN in the DFT code relaxed the atoms without spin, in a cell whose volume the potential had set, and HSE06 was run on the result. A gap lies between a cell's highest filled and lowest empty levels at Γ, so tail and defect states count. The formation energy is from the elements' crystals and O₂ and N₂ molecules, with no correction. The quench is many orders of magnitude faster than any real melt's, and the glass has no hydrogen or pores, so a deposited film may be denser or lighter. This composition may crystallise, unmix or lose nitrogen when it is really melted.", "check_against_measurements": "None of these values has been checked against measurements.", "atoms_in_the_cell": {"Al": 9, "N": 3, "O": 47, "Si": 17, "Ti": 2}, "shows_crystalline_order": false, "formation_energy_ev_per_atom": -2.849, "r2scan_gap_ev": 3.292, "hse06_gap_ev": 4.623, "relaxation": {"converged": true, "steps": 7, "energy_change_ev": -0.114, "largest_force_left_ev_per_angstrom": 0.033}, "structure_from_the_learned_potential": {"cubic_cell_side_angstrom": 10.254, "positions_angstrom": {"Al": [[8.192, 5.304, 1.498], [0.428, 3.399, 10.137], [6.878, 9.343, 8.473], [2.862, 6.372, 2.933], [3.617, 8.302, 1.26], [2.783, 0.944, 10.16], [4.74, 9.436, 6.723], [4.637, 4.46, 7.962], [6.288, 1.941, 8.038]], "N": [[5.082, 9.466, 4.824], [6.647, 6.825, 4.685], [0.338, 9.833, 2.522]], "O": [[4.363, 4.309, 0.959], [1.495, 2.265, 6.401], [3.125, 6.55, 1.12], [6.037, 8.217, 7.334], [5.999, 5.348, 7.335], [5.36, 3.157, 9.045], [7.587, 2.808, 4.123], [7.72, 6.901, 0.882], [1.727, 4.421, 0.368], [10.17, 3.103, 3.663], [6.545, 2.67, 1.077], [10.165, 9.607, 10.049], [7.66, 1.83, 9.106], [8.5, 9.291, 7.955], [2.854, 1.386, 8.489], [1.04, 7.085, 5.967], [8.875, 3.716, 0.443], [5.51, 4.296, 4.7], [3.281, 8.483, 6.808], [8.939, 0.621, 4.273], [6.353, 2.469, 6.423], [1.079, 1.634, 0.508], [3.627, 5.429, 8.98], [6.806, 5.083, 2.526], [9.737, 5.456, 4.756], [0.197, 3.499, 8.418], [10.136, 1.04, 8.068], [5.412, 8.268, 1.791], [5.139, 1.852, 4.066], [4.545, 6.427, 3.486], [8.841, 1.213, 1.18], [9.374, 8.171, 4.452], [6.868, 9.232, 10.187], [5.676, 0.283, 7.89], [1.777, 5.171, 3.44], [9.746, 5.351, 2.2], [4.093, 1.732, 0.698], [7.715, 8.99, 2.625], [2.63, 8.205, 2.872], [9.253, 2.552, 6.105], [3.696, 0.884, 6.074], [0.862, 8.97, 7.661], [1.494, 9.394, 5.028], [2.934, 9.543, 0.37], [3.761, 3.41, 6.918], [8.678, 6.793, 6.663], [2.968, 0.465, 3.428]], "Si": [[6.161, 2.826, 4.888], [2.959, 2.042, 7.04], [9.945, 9.754, 8.419], [7.038, 8.305, 1.197], [1.807, 9.559, 3.446], [1.741, 8.496, 6.399], [7.952, 2.313, 0.35], [5.937, 5.517, 3.779], [0.209, 4.737, 3.487], [9.756, 6.904, 5.451], [9.14, 9.461, 3.481], [9.048, 2.252, 4.523], [5.073, 2.94, 0.439], [0.015, 0.423, 1.011], [3.144, 5.138, 0.212], [0.117, 2.396, 7.261], [4.197, 0.639, 4.498]], "Ti": [[5.738, 8.152, 3.76], [6.855, 6.707, 6.59]]}}, "structure_relaxed_by_dft": {"cubic_cell_side_angstrom": 10.254, "positions_angstrom": {"Al": [[8.222, 5.349, 1.506], [0.442, 3.413, 10.116], [6.888, 9.361, 8.496], [2.856, 6.349, 2.926], [3.623, 8.292, 1.25], [2.799, 0.94, 10.153], [4.739, 9.406, 6.756], [4.622, 4.46, 7.938], [6.288, 1.949, 8.036]], "N": [[5.096, 9.449, 4.844], [6.577, 6.835, 4.74], [0.342, 9.821, 2.514]], "O": [[4.391, 4.33, 0.938], [1.474, 2.227, 6.384], [3.117, 6.547, 1.112], [6.014, 8.189, 7.421], [6.019, 5.321, 7.326], [5.337, 3.149, 9.031], [7.584, 2.792, 4.106], [7.726, 6.924, 0.856], [1.767, 4.39, 0.359], [10.15, 3.122, 3.666], [6.548, 2.698, 1.072], [10.139, 9.602, 10.045], [7.652, 1.822, 9.113], [8.494, 9.288, 7.948], [2.853, 1.38, 8.482], [1.025, 7.091, 5.97], [8.887, 3.717, 0.443], [5.503, 4.272, 4.685], [3.273, 8.461, 6.805], [8.946, 0.62, 4.277], [6.366, 2.453, 6.411], [1.085, 1.616, 0.491], [3.637, 5.457, 8.956], [6.859, 5.137, 2.568], [9.701, 5.467, 4.746], [0.226, 3.514, 8.403], [10.106, 1.06, 8.094], [5.415, 8.26, 1.793], [5.144, 1.824, 4.067], [4.538, 6.389, 3.452], [8.843, 1.214, 1.174], [9.368, 8.176, 4.459], [6.877, 9.283, 10.213], [5.675, 0.282, 7.897], [1.773, 5.169, 3.477], [9.787, 5.378, 2.186], [4.098, 1.738, 0.698], [7.71, 8.989, 2.639], [2.647, 8.189, 2.872], [9.24, 2.558, 6.107], [3.682, 0.861, 6.065], [0.869, 9.014, 7.647], [1.507, 9.381, 5.011], [2.941, 9.535, 0.363], [3.739, 3.402, 6.907], [8.66, 6.792, 6.673], [2.986, 0.442, 3.405]], "Si": [[6.165, 2.807, 4.88], [2.938, 2.033, 7.027], [9.933, 9.767, 8.418], [7.032, 8.322, 1.196], [1.818, 9.543, 3.437], [1.733, 8.497, 6.399], [7.953, 2.325, 0.352], [5.922, 5.516, 3.789], [0.204, 4.75, 3.498], [9.741, 6.902, 5.47], [9.148, 9.462, 3.491], [9.044, 2.259, 4.53], [5.07, 2.946, 0.43], [0.018, 0.423, 0.994], [3.167, 5.146, 0.189], [0.114, 2.398, 7.259], [4.186, 0.626, 4.502]], "Ti": [[5.776, 8.179, 3.766], [6.838, 6.713, 6.643]]}}, "run_times": ["a learned potential's quench at 7 K/ps in LAMMPS, 4 melts to a run, 4 runs (399 to 404 atoms): 3,995 to 4,216 s each on 4 vCPUs (AMD EPYC).", "a learned potential's quench of 6 small cells in LAMMPS (81 atoms): 217 s on 4 vCPUs (AMD EPYC).", "r²SCAN relaxation, 6 runs (78 to 81 atoms): 32 to 72 s each on 16 vCPUs (AMD EPYC, Intel Xeon).", "r²SCAN single point, 6 runs (78 to 81 atoms): 6 to 8 s each on 16 vCPUs (AMD EPYC).", "HSE06 single point, 6 runs (78 to 81 atoms): 13 to 24 s each on 16 vCPUs (AMD EPYC, Intel Xeon)."]}